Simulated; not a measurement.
{"series": "Core-level shifts of Te in zinc-blende GaP", "what_changes": "its site, its partner and the charge", "about": "These values are gathered from the members' own records, and the series may have further members that aren't given here. A pair of members is compared in the methods that have both. The methods disagree on it if two put it in opposite orders, each by more than any stated margin, and it's otherwise too close to tell if one is within that margin. Signs are counted likewise. A percentage is null where the mean size is within the margin. Agreement between methods doesn't show that they're right.", "quantities": [{"quantity": "its Te 3d shift, against the line of Te_P(+1) in the same crystal, in eV", "methods_and_checks": ["Each is a ΔSCF shift in VASP, with a whole core hole, on r²SCAN's structure in a cell of 216 sites, and is positive for a higher binding energy. A small v is a vacancy. This method missed its lab check: r²SCAN's shifts of hosts' atoms were a mean 56% off those measured for the same bonds at surfaces, at interfaces and in films, mostly too large at charged defects and too small at neutral ones, and its shifts of guests were 89% off. That of Si–H in silicon had the wrong sign, and no metal's line was checked. With one k-point, atoms that should be alike beside a deep defect in silicon can differ in their places and shifts, and the most shifted of them is the one given. This host has shown the same error."], "members": [{"member": "Cd_Ga–Te_P(0)", "note": "The Te has 3 Ga at 2.60 Å and 1 Cd at 2.78 Å.", "r²SCAN": -0.58, "HSE06": -0.58, "PBEsol": -0.54}, {"member": "Mg_Ga–Te_P(0)", "note": "The Te has 3 Ga at 2.61 Å and 1 Mg at 2.72 Å.", "r²SCAN": -0.55, "HSE06": -0.56, "PBEsol": -0.52}, {"member": "N_P–Te_P(+1)", "note": "The Te has 4 Ga at 2.63 to 2.67 Å.", "r²SCAN": -0.03, "HSE06": -0.03, "PBEsol": -0.03}, {"member": "Si_Ga–Te_P(0)", "note": "The Te has 3 Ga at 2.61 Å.", "r²SCAN": -0.78, "HSE06": -0.79, "PBEsol": -0.72}, {"member": "Te_P–H_i(0)", "note": "The Te has 4 Ga at 2.61 to 3.03 Å.", "r²SCAN": -0.67, "HSE06": -0.68, "PBEsol": -0.63}, {"member": "Te_P–Zn_Ga(0)", "note": "The Te has 3 Ga at 2.61 Å and 1 Zn at 2.65 Å.", "r²SCAN": -0.52, "HSE06": -0.53, "PBEsol": -0.48}, {"member": "Te_P–v_Ga(-2)", "note": "The Te has 3 Ga at 2.61 Å.", "r²SCAN": -1.33, "HSE06": -1.34, "PBEsol": -1.23}, {"member": "Te_P–v_P(+2)", "note": "The Te has 4 Ga at 2.63 to 2.82 Å.", "r²SCAN": 0.12, "HSE06": 0.12, "PBEsol": 0.12}, {"member": "Te_P–v_P(0)", "note": "The Te has 4 Ga at 2.63 to 2.99 Å.", "r²SCAN": -0.5, "HSE06": -0.5, "PBEsol": -0.47}], "agreement": {"margin": 0.1, "all methods": {"on_each_member's_sign": {"agree": 8, "disagree": 0, "too_close_to_tell": 1}, "on_each_pair's_order": {"agree": 28, "disagree": 0, "too_close_to_tell": 8}}, "HSE06 against r²SCAN": {"on_each_member's_sign": {"agree": 8, "disagree": 0, "too_close_to_tell": 1}, "on_each_pair's_order": {"agree": 29, "disagree": 0, "too_close_to_tell": 7}, "mean_difference": -0.00556, "mean_absolute_difference_as_percent_of_the_mean_size": 1.0, "mean_absolute_difference_in_changes_between_members_as_percent_of_their_mean_size": 1.2}, "PBEsol against r²SCAN": {"on_each_member's_sign": {"agree": 8, "disagree": 0, "too_close_to_tell": 1}, "on_each_pair's_order": {"agree": 28, "disagree": 0, "too_close_to_tell": 8}, "mean_difference": 0.0378, "mean_absolute_difference_as_percent_of_the_mean_size": 6.7, "mean_absolute_difference_in_changes_between_members_as_percent_of_their_mean_size": 7.2}}}]}